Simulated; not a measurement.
{"formula": "Ti3PO", "space_group": "Cmcm", "property": "orbital make-up of the electronic states", "method": {"name": "r²SCAN, with Löwdin's projections of the states", "program": "our DFT code", "known_error": "In our tests on 61 crystals, our DFT code and VASP agreed within 0.05 eV on a centre and 1 point on a share nine times in ten, but another choice of orbitals often changes a share by 10 to 60% of itself, and typically moves a centre by 0.1 eV, or by 0.3 for an early metal's d and 0.7 for a metal's p."}, "notes": ["Our DFT code projects the states on free atoms' orbitals, made orthogonal by Löwdin's method, and our own script averages over energy, so counts and shares are approximate.", "A shell's centre is the mean energy of the middle 80% of its filled states, over all its element's atoms, and its marks are the means around their 10% and 90% points. Its count includes its share of the bonds, so a formally empty shell has one too.", "What a shell has below the lowest energy that is counted, as in the 2s bands of N, O and F, is left out, so its count can be short.", "Energies are from the Fermi level, and states are counted down to −12 eV. A shell may have gaps between its marks, so its centre is a mean and needn't be a level. Weight in a distant band can pull a mark far out, and the centre too.", "Densities of states are of both spins, and are converged to about 5%, except beside narrow peaks and in dips. Those at the Fermi level are averaged over about 0.1 eV, so beside a steep edge they take in its tail.", "The rest of the states lies in shells that aren't named, such as most elements' outer s, or in no orbital, as between the atoms. Most metals' empty p shells aren't projected on, so their neighbours' counts and shares take in part of that weight."], "structure": {"cell": {"a": 3.245, "b": 10.071, "c": 7.695}, "sites": [["Ti", "4c", 0, 0.06, 0.25], ["Ti", "8f", 0, 0.359, 0.0563], ["P", "4c", 0, 0.7431, 0.25], ["O", "4a", 0, 0, 0]], "relaxed_in": "r²SCAN", "starting_structure": "a guess, made by putting other elements into another crystal's structure, and relaxing or resizing it with learned potentials"}, "values": {"filled_shells": {"Ti 3d": {"electrons_per_atom": 2.9, "centre_eV": -2.32, "lower_mark_eV": -6.8, "upper_mark_eV": -0.4}, "P 3p": {"electrons_per_atom": 3.8, "centre_eV": -4.74, "lower_mark_eV": -6.2, "upper_mark_eV": -3.1}, "O 2p": {"electrons_per_atom": 4.9, "centre_eV": -7.55, "lower_mark_eV": -8.2, "upper_mark_eV": -6.1}}, "states_at_the_fermi_level_per_eV_per_atom": 0.53, "mean_states_per_eV_per_atom_in_ranges_from_the_fermi_level": {"−1.5 to 0 eV": 0.56, "−0.3 to 0 eV": 0.49, "0 to 0.3 eV": 0.54, "0 to 1.5 eV": 0.76}, "shares_at_the_fermi_level_percent": {"Ti 3d": 90, "O 2p": 3, "P 3p": 2, "the rest": 5}, "states_at_the_fermi_level_per_eV_per_atom_of_its_element": {"Ti 3d": 0.79, "P 3p": 0.056, "O 2p": 0.077}}, "ground_state": {"method": "r²SCAN", "program": "our DFT code", "energy_above_hull_meV_per_atom": 0, "magnetic_order": "none"}, "notes_on_the_results": {"notes": ["Within 1.5 eV of the Fermi level the density of states, per eV and atom and averaged over about 0.1 eV, is highest (1.27) at the upper end of that range. Within 1.5 eV of the Fermi level it is lowest (0.36) at −0.40 eV."]}, "run_times": {"this_property": ["Our DFT code, r²SCAN single point with density of states (10 atoms, 720 k-points, 3,969-point k-mesh for the density of states): 29 s on 16 vCPUs (AMD EPYC)."]}}